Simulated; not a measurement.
{"formula": "Na5Ti2F13", "space_group": "C2/m", "property": "effective masses", "method": {"name": "r²SCAN without spin–orbit coupling or phonons, as the bare bands' conductivity masses, averaged over each edge's carriers at 300 K", "program": "The DFT code and BoltzTraP2 26.3.1"}, "notes": ["A carrier's mass is the harmonic mean over directions.", "The distance to the next band is the least at one k-point, among the states within 0.1 eV of the edge.", "Values are capped at 50 mₑ. A heavier mass is only rough, and the interpolation's noise can make it far too light.", "Coordinates of k are in the reciprocal axes of the conventional cell.", "The remaining notes are on the crystal's structure and ground state.", "The gap of a halide in r²SCAN is typically 25 to 35% too narrow, by our tests."], "caution": "Some of these results are doubtful; see the notes after them.", "structure": {"cell": {"a": 11.142, "b": 5.368, "c": 8.172, "beta": 96.76}, "sites": [["Na", "2a", 0, 0, 0], ["Na", "4i", 0.1584, 0, 0.4296], ["Na", "4i", 0.2791, 0, 0.8447], ["Ti", "4i", 0.4258, 0, 0.2581], ["F", "2d", 0, 0.5, 0.5], ["F", "8j", 0.0562, 0.2691, 0.2515], ["F", "8j", 0.1334, 0.2829, 0.9225], ["F", "8j", 0.178, 0.2697, 0.6431]], "relaxed_in": "r²SCAN", "starting_structure": "a guess, made by putting other elements into another crystal's structure, and relaxing or resizing it with learned potentials"}, "values": {"electron_mass_mₑ": 14, "electron_masses_by_direction_mₑ": {"along b": 11, "normal to the ab plane": 11, "along a": 37}, "electron_density_of_states_mass_mₑ": 13, "effective_density_of_conduction_states_at_300_K_per_cm3": 1.2e+21, "conduction_bottom_at": "Γ", "distance_to_the_next_conduction_band_eV": 0.0, "hole_mass_mₑ": 9.1, "hole_masses_by_direction_mₑ": {"along b": 5.1, "at 2° from c": 8.5, "at 2° from the normal to the bc plane": "over 50"}, "hole_density_of_states_mass_mₑ": 14, "effective_density_of_valence_states_at_300_K_per_cm3": 1.3e+21, "valence_top_at": "zone-boundary point k = (1, 0, −0.5)", "distance_to_the_next_valence_band_eV": 0.0}, "ground_state": {"method": "r²SCAN", "program": "dft", "energy_above_hull_meV_per_atom": 37, "magnetic_order": "none"}, "notes_on_the_results": {"notes": ["Holes, whose edge lies at the zone-boundary point k = (1, 0, −0.5): 5.12 mₑ along b, 8.49 at 2° from c and 61 at 2° from the normal to the bc plane, with a harmonic mean of 9.11. Their density-of-states mass, with all bands and valleys, is 13.7 mₑ. At the edge's own wavevector, the next band lies 0.06 eV lower. Among the states within 0.1 eV of the edge, that vertical distance falls to zero."], "on_the_method": {"known_error": "We have no test on bands as narrow as its electrons' and holes', whose masses depend strongly on the functional, and whose real carriers often hop as small polarons."}}, "run_times": {"this_property": ["r²SCAN single point with band energies, 4 runs (20 atoms, 50 k-points): from 10 s (bands at 69 k-points) to 30 s (bands at 320 k-points) on 16 vCPUs (Intel Xeon), summing to 94 s.", "r²SCAN single point with band energies (20 atoms, 50 k-points, bands at 1 k-point): 10 s on 4 vCPUs (Intel Xeon).", "BoltzTraP2, band interpolation and Boltzmann transport (20 atoms, 10 bands, 326 irreducible k-points): 6 s on 4 vCPUs (Intel Xeon).", "Together these used 26 vCPU-minutes."]}}